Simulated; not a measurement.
{"reaction": "InClI2 + HI → InI3 + HCl", "what": "Protolysis in the gas: the I of HI takes the place of Cl on In, and that leaves with its H.", "about": "One reaction of two uncharged molecules in the gas. The first is a precursor for atomic layer or chemical vapour deposition, a fragment of one or the product of its earlier exchanges, and the other a co-reactant, etchant, by-product or radical that it may meet. Such reactions run where doses overlap, and are only analogues of those on a surface. The reaction was listed by rule, so the same pair may react faster in another way, and its molecules may never have been made. Each is taken as a monomer, though some, such as BH3 and many of Al's, dimerise. Formulas show which atoms are joined, and no multiple bonds.", "method": {"program": "PySCF 2.15.1, in Gaussian basis sets with density fitting. Elements beyond Kr have scalar-relativistic core potentials, and lighter ones no relativity.", "search": "The learned potential OrbMol-v2 searched each molecule's shapes, conformers and spins. It sought the path from random guesses with the bonds half made, and by drawing the free molecules together, and followed each saddle down on both sides. Isomers of one complex are taken to interconvert freely.", "structures": "The lowest few forms of each molecule and the lowest path's saddles were relaxed in ωB97X-D3(BJ), in def2-TZVP with def2-SVP on C and H. So were that path's intermediates, and the reactants' complex and the deepest one where the potential binds them by over 34 kJ/mol, in one whole spin. That functional also gave the harmonic vibrations (by finite differences), the dipoles, the Mayer bond orders and the Hirshfeld charges, whose free atoms are spherical, spin-restricted Hartree–Fock ones.", "energies": "Single points on those structures in def2-TZVPD, with no counterpoise correction. ωB97M-V is the main method, and each molecule has the spin that is lowest in it. Open shells are unrestricted, and so is a singlet saddle, pair's complex or molecule with a partly filled d shell, where ωB97X-D3(BJ) finds that lower. Those states were tested for stability only in that functional, from which the others start. The d⁰ molecules of Cr, Ru and Os were tested too, unless a doubt says otherwise, but are taken as open shells only where all four functionals prefer that by 8 kJ/mol or more, since exact exchange favours it. Other singlet molecules are restricted and untested. r²SCAN has no exact exchange, and usually puts barriers too low. Spin–orbit coupling is left out, but for the levels of free O, OH and halogen atoms, which are from separate first-order PBE0 runs in our DFT code.", "CCSD(T)": "On restricted Hartree–Fock orbitals with a frozen core, in def2-TZVPP, plus MP2's change on going to def2-QZVPP. It isn't extrapolated to a complete basis. Transition metals' outer s and p shells, and the d shells of Ga to Br and In to I, are correlated in these valence bases with no counterpoise correction, which overbinds their saddles and complexes (by up to 26 kJ/mol, or 39%, in a few tests in MP2).", "thermal_terms": "Ideal gases at 1 bar, of rigid rotors with unscaled harmonic vibrations, each in one conformer. The entropy of modes under about 100 cm⁻¹ is damped by Grimme's formula. All the methods share these terms.", "rates": "Transition-state theory from the free reactants over each saddle, with Eckart's tunnelling. That is in series with their meeting, as hard spheres 5 Å across, and with the products' parting, by detailed balance with such a meeting (or for a single product, with its falling apart at kT/h). They're forward rates, in the limit of high pressure, with any complex in a steady state. An error of 10 kJ/mol changes one eightfold at 300 °C. The shared entropies' error can be tenfold too, and isn't in the spread."}, "known_errors": ["Against measurements on small molecules, ωB97M-V missed three of our five marks. Its reaction enthalpies are off by 7 kJ/mol on average (8%) in 27 cases with no transition metal, which passed, and by 20 (24%) in 14 with one, which missed. Its 16 rates of abstraction are off threefold on average, which passed. Its 12 other rates are off twentyfold, and their changes between like cases by 106%, which missed. The worst are its only two of transition metals: Ti(NMe2)4 with NH3 is ten million times too slow, for no known reason, and Fe(CO)4 with H2, which changes spin, 20,000 times too fast. Its 20 activation energies are off by 7 kJ/mol (42%), which missed. In that order CCSD(T), which lacks that Ti case, is off by 6%, 16%, elevenfold, eightfold and 21%. Four more cases have no calculated rate. Nearly all the rates are of silanes and germanes, and none is of Mo, W, Ru, Rh or Ir, nor of an exchange between centres, a silylation, an addition to an oxo or a transfer of O.", "In 47 random cases with a rate, most of them small, a separate search from other random starts gave one over ten times higher in 1 (2%), by 300,000 times, and over ten times lower in 2.", "DFT refines only the potential's lowest saddle for a stage, unless that fails. "], "molecules": {"InClI2": {"spin": "singlet", "reacting_bonds": ["In–Cl 2.30 Å, order 1.03"], "charges_e": ["In +0.50"], "dipole_D": 1.22, "symmetry_number": 2}, "HI": {"spin": "singlet", "reacting_bonds": ["H–I 1.61 Å, order 0.99"], "dipole_D": 0.51, "symmetry_number": 1}, "InI3": {"spin": "singlet", "reacting_bonds": ["In–I 2.60 Å, order 1.11"], "charges_e": ["In +0.42"], "dipole_D": 0.01, "symmetry_number": 6}, "HCl": {"spin": "singlet", "reacting_bonds": ["H–Cl 1.28 Å, order 0.99"], "dipole_D": 1.26, "symmetry_number": 1}}, "reaction_enthalpy_at_298_K_kJ_mol": {"ωB97M-V": -26.8, "PW6B95-D3(BJ)": -30.5, "PBE0-D3(BJ)": -31.7, "r²SCAN-D4": -27.3, "CCSD(T)": -31.6, "range": "4.9 kJ/mol, 17% of their mean size", "signs": "agree"}, "of_which_zero_point_kJ_mol": 2.3, "reaction_entropy_at_298_K_J_mol_K": -14.1, "ωB97M-V_reaction_free_energy_at_1_bar_kJ_mol": {"100 °C": -21.4, "200 °C": -19.8, "300 °C": -18.2, "400 °C": -16.5}, "paths": [{"whole_spin": "singlet", "tries": 192, "path": "The lowest found. A lower one may exist.", "stages": [{"saddle_between": "the reactants' complex and the products' complex, by descents in DFT", "imaginary_mode_cm-1": "485i", "enthalpy_over_the_free_reactants_at_298_K_kJ_mol": {"ωB97M-V": -8.6, "PW6B95-D3(BJ)": -16.1, "PBE0-D3(BJ)": -27.2, "r²SCAN-D4": -29.4, "CCSD(T)": -17.4, "range": "20.8 kJ/mol, 105% of their mean size", "signs": "agree"}, "of_which_zero_point_kJ_mol": -1.9, "entropy_at_298_K_J_mol_K": -151.0, "parting": ["In–Cl 2.46 Å, order 0.67", "H–I 1.78 Å, order 0.63"], "forming": ["In–I 2.83 Å, order 0.57", "H–Cl 1.74 Å, order 0.29"], "charge_on_the_first_reactants_atoms_e": -0.1, "structure_Å": "In 0.00 0.00 0.00; Cl 0.03 2.44 0.33; I -2.10 -0.76 -1.33; I 1.04 -1.25 2.02; I 2.05 0.76 -1.80; H 1.23 2.03 -0.86"}], "lowest_complexes_found": [{"what": "the reactants' complex", "enthalpy_over_the_free_reactants_at_298_K_kJ_mol": {"ωB97M-V": -25.9, "PW6B95-D3(BJ)": -24.2, "PBE0-D3(BJ)": -27.8, "r²SCAN-D4": -24.7, "range": "3.6 kJ/mol, 14% of their mean size", "signs": "agree"}, "entropy_at_298_K_J_mol_K": -117.5, "parting": ["In–Cl 2.32 Å, order 0.98", "H–I 1.61 Å, order 0.96"], "forming": ["In–I 2.97 Å, order 0.36", "H–Cl 3.77 Å, order 0.00"], "charge_on_the_first_reactants_atoms_e": -0.26}]}], "rates": {"°C": [100, 200, 300, 400], "log10_rate_constant_cm3_per_molecule_and_s": {"ωB97M-V": [-13.1, -13.3, -13.3, -13.3], "PW6B95-D3(BJ)": [-12.1, -12.4, -12.6, -12.7], "PBE0-D3(BJ)": [-10.6, -11.2, -11.6, -11.9], "r²SCAN-D4": [-10.3, -11.0, -11.4, -11.7], "CCSD(T)": [-11.9, -12.3, -12.5, -12.6], "range": [2.8, 2.3, 1.9, 1.6]}, "ωB97M-V_log10_chance_per_collision": [-3.5, -3.7, -3.7, -3.8], "ωB97M-V_limited_at_300_°C_by": "a saddle", "ωB97M-V_tunnelling_factor_at_the_highest_saddle": [1.0, 1.0, 1.0, 1.0]}, "doubts": ["Some of these results are doubtful; see the notes after them."], "notes_on_the_results": {"doubts": ["Its highest saddle lies below the free reactants in electronic energy, where transition-state theory overstates the rate. No barrier was sought on the way into the complex before it."]}, "run_times": ["search over shapes, conformers and spins, with the learned potential OrbMol-v2, 4 runs (2 to 4 atoms): 7 to 14 s each on 4 vCPUs (AMD EPYC, Intel Xeon).", "ωB97X-D3(BJ) relaxations and vibrations, and single points in four functionals, in PySCF, 2 runs (4 atoms): 76 to 107 s each on 8 vCPUs (AMD EPYC).", "ωB97X-D3(BJ) relaxations and vibrations, and single points in four functionals, in PySCF, 2 runs (2 atoms): 8 to 11 s each on 4 vCPUs (AMD EPYC).", "search for a reaction's path, with the learned potential OrbMol-v2, 2 runs (6 atoms): 71 to 192 s each on 16 vCPUs (AMD EPYC, Intel Xeon).", "ωB97X-D3(BJ) saddle search and vibrations, and single points in four functionals, in PySCF (6 atoms): 1,262 s on 8 vCPUs (AMD EPYC).", "ωB97X-D3(BJ) relaxation of a complex, its vibrations, and single points in four functionals, in PySCF (6 atoms): 648 s on 8 vCPUs (AMD EPYC).", "CCSD(T) in a triple-zeta basis, and MP2 in that and a quadruple-zeta one, in PySCF (6 atoms): 1,348 s on 16 vCPUs (AMD EPYC).", "CCSD(T) in a triple-zeta basis, and MP2 in that and a quadruple-zeta one, in PySCF, 2 runs (4 atoms): 358 to 901 s each on 8 vCPUs (AMD EPYC, Intel Xeon).", "CCSD(T) in a triple-zeta basis, and MP2 in that and a quadruple-zeta one, in PySCF, 2 runs (2 atoms): 4 to 5 s each on 4 vCPUs (AMD EPYC)."]}